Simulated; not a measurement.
{"film": "amorphous In–Zn oxide (In:Zn = 1:3)", "defect": "a doubly ionised oxygen vacancy", "series": "Oxygen vacancies in whole cells of amorphous In–Ga–Zn oxides, from film to film", "method": "Plane-wave PAW DFT in our DFT code, at the one k-point (¼, ¼, ¼) and at the film's own fixed lattice. r²SCAN found the structures, with the middle of a smooth cutoff at 330 eV in the searches and then at 540 eV. HSE06, DD-PBE0 and HISS are single points at those structures, at 510 eV. DD-PBE0 has 1/ε∞ = 0.252 of exact exchange, by the film's calculated ε∞, and HISS is a double range-separated hybrid. An even number of electrons was relaxed without spin, and then tested for a lower magnetic state in r²SCAN, but not in the hybrids. \"HSE06, relaxed\" has each structure converged again in HSE06. The search alone was at the k-point (½, ½, ½). A site is named by the metals about its O in the perfect film. A vacancy's site is the O's place that is left over when all O are matched to those by the least movement. The vacancy was relaxed at every O, and again with each near O halfway into it. Further starts came from a learned potential, which relaxed nine hard shakes at every O, and annealed the 16 lowest sites for 16 ps at up to 900 K. The neutral vacancy was relaxed at every O and about the lowest ionised forms, with metals drawn together, but had no anneal of its own, which may raise the level. A neutral form counts only if it keeps its electrons, though one that gives them to the conduction band may lie lower. A minimum or a hop wasn't kept if its atoms that move over 0.5 Å (16 or more, for a neutral form) form a chain across the cell, and so join their own images. A glass can relax for good when it's disturbed. So at low or limiting minima the defect was undone and the film relaxed, and any gain of over 0.05 eV was added back there, and at each minimum that is nearer to that film than to the first. That test can miss a gain, so a low site may still owe some of its depth to one. It can also find a gain that a form hadn't taken, which puts that form too high. A vacancy's O was put back in its own place and in other holes, 24 of them for the lowest sites. Hops between those minima were then tried in rounds, the likeliest to carry the flow first, by nudged elastic bands, and each saddle was converged and relaxed down both sides. It gets the lesser of their gains, and lies no lower than either. A converged elastic band also joins its own ends, at its top, and a low one that failed to was run longer, with twice the images. A band can step over a narrow saddle or a gain, or pass through a minimum or a hop that spans the cell, and so may join its ends too low. A minimum's chain across the cell was counted from the first film. But once the search had ended, up to two refused minima of charge +2 were tested further, if they lay over 0.05 eV under the lowest and had no chain as counted from a film that had relaxed for good. Each was kept if it stayed that low after more tests for a gain, and also after allowing for its change against plain vacancies in a cell four times as large. A gain that those tests found was also added back at any kept minimum that is nearer to its film than to every earlier one. The long-range barrier is the top of the lowest way that was found from a site to its own periodic image, over the cell's lowest site, without the zero-point energy. The diffusivity D is that of one defect in equilibrium on the whole periodic network, as the mean of three axes. The search aims at the lowest way in any direction, so D is often that of one channel, which repeats from cell to cell. Rates are from harmonic transition-state theory with quantum modes and no thermal expansion, times Skodje and Truhlar's tunnelling factor for a parabolic barrier. A prefactor is one saddle's rate divided by exp(−barrier/kT), so it includes the zero-point energy, which the barrier leaves out. Every method's rate has r²SCAN's prefactor, in which any other mode within 15 cm⁻¹ of zero counts as 15. The modes are the whole cell's, at the search's settings. A site's share of the time includes its vibrations' free energy, and a rate from the lowest site counts only for that site's share. Only the sites and saddles that matter most were converged at 540 eV, and have their own hybrids and modes. The rest keep the search's energies, moved as those moved on average, though a hybrid can reorder them by a few tenths of an eV. A linear fit of ours, of the hybrids' energies to interatomic distances, then picked any further minima of charge +2 that a hybrid might put under the lowest, and up to three of those were converged too. One was passed over if it lay in another relaxed film, or if its own or a neighbour's undoing showed a gain in r²SCAN, or by that fit one of over half its depth in a hybrid. No value is the fit's. It also picked saddles to converge, where their assumed heights made a hybrid's way across seem too low or too high. A step's free energy is never taken as lower than that of either end. Where unconverged minima more than halved D in that way, the weightiest were converged too. A missed hop would make D too low, and a missed deeper site too high. A real film also has rarer and deeper sites than one cell, and other defects that trap, so fewer defects should move more slowly there. A formation energy has the Fermi level at the same method's conduction edge, with the atoms at rest, counts O from ½O₂ and H from ½H₂, and has Kumagai and Oba's correction for a charge's images, as the mean over the cell's converged structures at that charge. The level is the Fermi level at which the lowest forms that were found at the two charges tie, wherever they lie in the cell. It's counted from that edge, so one in the gap is negative. D is the vacancy's, as the net flow of O that it carries, and not a tracer's. D at the edge is for the Fermi level at the conduction edge, if the ionised vacancy freely becomes the cell's lowest neutral one, which is assumed not to move. That one's hops would raise it, and a lower neutral form would lower it. It leaves out the charge +1, and the change in vibrations between those two. In, Ga and Zn count as bonded to O within 2.65, 2.35 and 2.5 Å, and to H within 2.45, 2.2 and 2.25. A bond to O is broken or made if it passes that by 0.15 Å on both sides.", "film's_making": "The film is modelled by 7 cubic, periodic and stoichiometric cells of 153 atoms, with no surface and no hydrogen of their own. A learned potential cooled each from a melt, at 30 K/ps from 1,900 to 700 K, at no pressure. Most compositions were cooled more slowly, but those like this one then tend to crystallise. 3 more of this film's cells were dropped for beginning to crystallise. r²SCAN relaxed the cells to zero pressure, though a cube keeps a shear stress of about 1 GPa, and aged them: it put a vacancy (neutral, and +2) or a proton at each O, or a hydride beside each metal atom, relaxed, undid that and relaxed again, and kept any form that was over 0.04 eV lower with no O–O or metal–metal bond. A wider search can still find lower ones. A sputtered or ALD film isn't made so, and its structure may differ.", "known_errors": "An ionised vacancy's change fills much of so small a cell, so one cell's figures are rough. In six cells of different compositions, r²SCAN's search went on with more starts at every O, about 65% more hops and a longer anneal at 1,000 K. That found a lower way across in three, by 0.10 to 0.32 eV, and moved the barrier by 0.13 eV (root mean square; 9%) and D at 300 °C by 0.9 of a decade. In 12 cells the lowest site and the two weightiest saddles were converged again in a cell eight times as large, in r²SCAN at the lower cutoff and with no new search. The heights of 19 saddles moved by 0.27 eV (root mean square; 19% of the mean barrier), and by up to 0.8, while 5 didn't converge. None of those cells was of lowered density. A minimum that is nearer to several relaxed films than to the first takes the greatest of their gains, which may be too much. At the search's own sites every method takes r²SCAN's gain, which the lowest has in about a third of the cells. Some of a site's depth in a hybrid may be a gain of the film's that r²SCAN lacks. The remaining tests were of single hops in such films. At the full cutoff and with opposite finite differences, 12 hops' r²SCAN prefactors moved by 0.08 of a decade (root mean square; 20%), but the harmonic approximation itself wasn't tested. At the same structures, 31 r²SCAN barriers differed in VASP by 0.05 eV (root mean square; 6%). Against the RPA at the same structures, 36 barriers of defects with H were on average 12% lower in r²SCAN, and 7 to 8% in HSE06 and DD-PBE0, while HISS's scattered by 12%. For 24 of bare vacancies, the root mean square difference was 5% in HSE06 and DD-PBE0, 10% in r²SCAN and 14% in HISS.", "lab_check": "We found no measured barrier or rate that is known to be this defect's, so these values are unchecked. Models of films' anneals and transistors' drift that were built on like calculations have missed their tests against measurements.", "cell": {"name": "cell 6", "atoms": "In18 Zn54 O81", "side_Å": 12.46, "film's_density_g/cm³": 6.03, "defects_per_cm³": "5e+20"}, "search": "607 relaxations and 630 tried hops gave 535 minima and 271 saddles that were kept. Of those, 3 sites and 9 tops were converged at 540 eV and kept, which in r²SCAN at 300 °C have 93% of the defect's time and 56% of the resistance. The main ones are given.", "lowest_sites": [{"site": "O 82 (In2Zn2)", "film's_change": {"furthest_move": "Zn by 1.14 Å", "move_over_0.5_Å": "7 Zn, 3 In and 5 O", "bonds_broken": "1 In–O and 4 Zn–O", "bonds_made": "3 In–O and 4 Zn–O"}, "over_the_lowest_eV": {"r²SCAN": 0.0, "HSE06": 0.0, "DD-PBE0": 0.0, "HISS": 0.0, "HSE06, relaxed": 0.0}, "share_of_the_defect's_time_in_r²SCAN": {"100 °C": "80%", "400 °C": "29%"}}, {"site": "O 82 (In2Zn2)", "film's_change": {"furthest_move": "In by 0.93 Å", "move_over_0.5_Å": "2 In, 6 O and 5 Zn", "bonds_broken": "1 In–O and 3 Zn–O", "bonds_made": "2 In–O and 3 Zn–O"}, "over_the_lowest_eV": {"r²SCAN": 0.15, "HSE06": 0.17, "DD-PBE0": 0.17, "HISS": 0.19, "HSE06, relaxed": 0.15}, "share_of_the_defect's_time_in_r²SCAN": {"100 °C": "19%", "400 °C": "55%"}}], "lowest_way_across_in_r²SCAN": {"steps": 16, "sites": "O 91 (InZn3), O 101 (InZn3), O 99 (InZn3), O 142 (In3Zn), O 118 (InZn3), O 91 (InZn3)"}, "limiting_steps": [{"step": "O moves into the vacancy", "top": "a saddle", "sites": ["InZn3", "InZn3"], "O_moves_Å": 1.64, "film's_change": {"furthest_move": "O by 1.64 Å", "move_over_0.5_Å": "2 O", "bonds_broken": "1 In–O", "bonds_made": "1 In–O and 1 Zn–O"}, "moving_O's_metals": "Zn at 1.90 Å (4 O), Zn at 1.94 Å (4 O), Zn at 1.94 Å (5 O)", "atoms_within_3.5_Å_of_the_moving_O_xyz": "O 0.00 0.00 0.00; Zn -0.62 -0.88 1.56; Zn 1.61 -0.52 -0.94; Zn -0.64 1.09 -1.47; O 1.30 1.13 -1.99; O 1.19 -0.98 2.46; In 1.22 1.12 2.52; O -1.31 0.64 2.68; O 1.09 -2.26 -1.75; O -0.83 -2.75 1.15; O -1.92 2.45 0.19; In -0.87 -2.85 -0.93; O -2.50 0.46 -1.84; Zn -3.13 1.01 -0.02; O 3.29 -0.98 -0.08", "imaginary_wavenumber_cm⁻¹": 141, "over_the_lowest_site_eV": {"r²SCAN": 1.52, "HSE06": 1.49, "DD-PBE0": 1.5, "HISS": 1.65, "HSE06, relaxed": 1.49}, "prefactor_from_r²SCAN's_lowest_site_THz": {"100 °C": 7500.0, "200 °C": 6600.0, "300 °C": 6200.0, "400 °C": 5900.0}, "share_of_the_network's_resistance_in_r²SCAN": {"100 °C": "61%", "400 °C": "36%"}, "sets_the_barrier_in": ["r²SCAN"]}, {"step": "the film rearranges about the defect", "top": "a saddle", "sites": ["InZn3"], "O_moves_Å": 0.91, "film's_change": {"furthest_move": "O by 0.91 Å", "move_over_0.5_Å": "1 O and 1 Zn", "bonds_broken": "1 Zn–O", "bonds_made": "1 In–O and 1 Zn–O"}, "moving_O's_metals": "In at 2.05 Å (5 O), In at 2.08 Å (5 O), In at 2.13 Å (5 O)", "atoms_within_3.5_Å_of_the_moving_O_xyz": "O 0.00 0.00 0.00; In -1.04 0.75 -1.60; In 0.85 -0.07 1.90; In 0.91 -1.76 -0.78; Zn 1.33 2.27 -0.32; O -0.65 2.57 -0.42; O 2.56 -0.84 0.12; O -0.56 -1.26 -2.34; O 0.02 -1.97 1.91; Zn -1.62 2.26 1.25; Zn -1.82 -1.61 1.87; O -0.61 1.34 2.70; O 2.42 1.55 -1.75; O 2.04 2.27 1.52", "imaginary_wavenumber_cm⁻¹": 78, "over_the_lowest_site_eV": {"r²SCAN": 1.45, "HSE06": 1.51, "DD-PBE0": 1.51, "HISS": 1.62, "HSE06, relaxed": 1.52}, "prefactor_from_r²SCAN's_lowest_site_THz": {"100 °C": 2200.0, "200 °C": 2000.0, "300 °C": 2000.0, "400 °C": 1900.0}, "share_of_the_network's_resistance_in_r²SCAN": {"100 °C": "7%", "400 °C": "3%"}, "sets_the_barrier_in": ["HSE06", "DD-PBE0", "HISS", "HSE06, relaxed"]}, {"step": "the film rearranges about the defect", "top": "a saddle", "sites": ["InZn3", "InZn3"], "O_moves_Å": 1.13, "film's_change": {"furthest_move": "O by 1.23 Å", "move_over_0.5_Å": "2 O and 2 Zn", "bonds_broken": "2 Zn–O", "bonds_made": "2 Zn–O"}, "moving_O's_metals": "Zn at 1.91 Å (4 O), Zn at 1.91 Å (5 O), In at 2.16 Å (5 O)", "atoms_within_3.5_Å_of_the_moving_O_xyz": "O 0.00 0.00 0.00; Zn -0.73 0.80 -1.57; Zn 1.59 -1.06 0.13; In -0.83 -0.60 1.90; O 1.23 -0.63 2.29; Zn 1.60 2.32 -0.33; O -1.34 -1.01 -2.33; Zn -0.51 -2.51 -1.59; O -2.01 1.17 2.07; O 0.95 -2.97 -0.53; O -1.94 2.26 -1.08; Zn -1.43 2.68 0.92; O 2.91 0.15 -1.49; O 2.73 1.68 1.12; O 0.27 3.36 0.46; Zn 1.60 1.25 2.81; O 0.17 1.10 -3.29; O -1.24 -2.72 1.80", "imaginary_wavenumber_cm⁻¹": 54, "over_the_lowest_site_eV": {"r²SCAN": 1.44, "HSE06": 1.52, "DD-PBE0": 1.52, "HISS": 1.71, "HSE06, relaxed": 1.52}, "prefactor_from_r²SCAN's_lowest_site_THz": {"100 °C": 6900.0, "200 °C": 5800.0, "300 °C": 5200.0, "400 °C": 4900.0}, "share_of_the_network's_resistance_in_r²SCAN": {"100 °C": "4%", "400 °C": "3%"}}], "long-range_barrier_eV": {"r²SCAN": 1.52, "HSE06": 1.51, "DD-PBE0": 1.51, "HISS": 1.62, "HSE06, relaxed": 1.52}, "its_range_across_methods": {"eV": 0.11, "percent_of_their_mean": 7}, "that_barrier_plus_the_lowest_site's_formation_energy_eV": {"r²SCAN": 2.73, "HSE06": 2.98, "DD-PBE0": 3.63, "HISS": 4.2, "HSE06, relaxed": 3.03}, "plainly_relaxed_vacancies_over_the_lowest_site_in_r²SCAN_eV": {"least": 0.28, "median": 1.77}, "level_(+2/0)_between_the_lowest_forms,_from_the_conduction_edge_eV": {"r²SCAN": 0.83, "HSE06": 0.56, "DD-PBE0": 0.24, "HISS": 0.19, "HSE06, relaxed": 0.53}, "diffusivity": {"100 °C": {"log10_of_D_in_cm²/s": {"r²SCAN": -19.3, "HSE06": -19.2, "DD-PBE0": -19.3, "HISS": -20.7, "HSE06, relaxed": -19.2}, "range_in_decades": 1.5, "log10_of_D_at_the_edge": "the same"}, "200 °C": {"log10_of_D_in_cm²/s": {"r²SCAN": -15.2, "HSE06": -15.1, "DD-PBE0": -15.1, "HISS": -16.3, "HSE06, relaxed": -15.1}, "range_in_decades": 1.2, "log10_of_D_at_the_edge": "the same"}, "300 °C": {"log10_of_D_in_cm²/s": {"r²SCAN": -12.6, "HSE06": -12.5, "DD-PBE0": -12.5, "HISS": -13.4, "HSE06, relaxed": -12.5}, "range_in_decades": 0.9, "log10_of_D_at_the_edge": "the same"}, "400 °C": {"log10_of_D_in_cm²/s": {"r²SCAN": -10.8, "HSE06": -10.8, "DD-PBE0": -10.8, "HISS": -11.5, "HSE06, relaxed": -10.8}, "range_in_decades": 0.7, "log10_of_D_at_the_edge": "the same"}}, "Arrhenius_fit_of_D": {"activation_energy_eV": {"r²SCAN": 1.4, "HSE06": 1.4, "DD-PBE0": 1.41, "HISS": 1.54, "HSE06, relaxed": 1.4}, "log10_of_D0_in_cm²/s": {"r²SCAN": -0.3, "HSE06": -0.2, "DD-PBE0": -0.2, "HISS": 0.1, "HSE06, relaxed": -0.3}}, "notes": ["The defect was undone at 68 minima of charge +2, and gains of up to 1.22 eV were added back at 42 of all 535. Without that, r²SCAN's barrier in the search would be 2.08 eV and not 1.52.", "At 540 eV, 1 of the search's low minima became the same structure as another, which is counted once.", "At 1 of the converged sites and tops the run in relaxed HSE06 failed or moved away, so the HSE06 single point stands in, plus the others' mean change on relaxing."], "run_times": ["rough r²SCAN relaxations of a search, in our DFT code, 266 runs (153 atoms): 41 to 755 s each on 4 vCPUs (AMD EPYC, Intel Xeon).", "rough r²SCAN searches for saddles, from guesses or nudged elastic bands, with their descents, in our DFT code, 274 runs (152 atoms): 161 to 3,722 s each on 4 vCPUs (AMD EPYC, Intel Xeon).", "rough r²SCAN nudged elastic bands with twice the images, and their saddles and descents, in our DFT code, 3 runs (152 atoms): 310 to 655 s each on 8 vCPUs (AMD EPYC).", "r²SCAN relaxation and single point, in our DFT code, 6 runs (152 atoms): 140 to 802 s each on 8 vCPUs (AMD EPYC, Intel Xeon).", "single points in HSE06, DD-PBE0, HISS, with the search for lower states, in our DFT code, 13 runs (152 atoms): 36 to 56 s each on one H100.", "HSE06 relaxation and single point, in our DFT code, 6 runs (152 atoms): 20 to 29 s each on one H100.", "the whole cell's rough r²SCAN force constants, by finite differences, in our DFT code, 11 runs (152 atoms): 102 to 140 s each on one H100.", "r²SCAN saddle search and single point, in our DFT code, 7 runs (152 atoms): 150 to 497 s each on 8 vCPUs (AMD EPYC, Intel Xeon).", "HSE06 saddle search and single point, in our DFT code, 7 runs (152 atoms): 23 to 31 s each on one H100.", "the molecule O₂ in each method, in our DFT code (2 atoms): 72 s on one H200."]}